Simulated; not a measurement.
{"formula": "YPt3Al9", "space_group": "R32", "property": "plasma frequency and Fermi velocity", "method": {"name": "r²SCAN", "program": "The DFT code and BoltzTraP2 26.3.1", "known_error": "In our tests on 28 metals, its plasma frequencies missed the measured ones by 13% in the median and were mostly too high, most of all in the magnets Fe and FeSn, at 1.7 and 2.6 times the measured."}, "notes": ["BoltzTraP2 interpolated the bands from 1117 irreducible k-points. The sums over the Fermi surface are at 300 K, without spin–orbit coupling. The plasma frequency is Drude's, unscreened. All electrons are taken to have one mean free path λ, which isn't calculated. Correlations that make electrons heavier are left out."], "structure": {"cell": {"a": 7.468, "c": 28.26}, "sites": [["Y", "6c", 0, 0, 0.1669], ["Pt", "18f", 0, 0.3411, 0.5815], ["Al", "6c", 0, 0, 0.0507], ["Al", "6c", 0, 0, 0.2832], ["Al", "6c", 0, 0, 0.385], ["Al", "9d", 0.3329, 0, 0], ["Al", "9e", 0.2041, 0, 0.5], ["Al", "18f", -0.0001, 0.6719, 0.4357]], "relaxed_in": "r²SCAN", "starting_structure": "a guess, made by putting other elements into a known structure and scaling its cell"}, "values": {"plasma_frequency_eV": 3.33, "rms_fermi_velocity_1e5_m_per_s": 7.36, "resistivity_times_mean_free_path_1e-16_ohm_m2": 33.8, "lowest_plasma_frequency_eV": 2.76, "highest_plasma_frequency_eV": 3.58, "resistivity_times_mean_free_path_along_best_axis_1e-16_ohm_m2": 29.4, "resistivity_times_mean_free_path_along_worst_axis_1e-16_ohm_m2": 47.7}, "ground_state": {"method": "r²SCAN", "program": "dft", "energy_above_hull_meV_per_atom": 0, "magnetic_order": "none"}, "notes_on_the_results": {"notes": ["The plasma frequency is 3.58 eV in the ab plane and 2.76 along c, with a root mean square of 3.33. On their own k-mesh, these sums have 0.14 states per eV and atom at the Fermi level.", "The resistivity times λ is 29.4 × 10⁻¹⁶ Ω m² in the ab plane and 47.7 along c, with a harmonic mean of 33.8."]}, "run_times": {"this_property": ["r²SCAN single point with band energies, 10 runs (26 atoms, 108 k-points): from 11 s (bands at 28 k-points) to 3.5 min (bands at 320 k-points) on 16 vCPUs, summing to 14 min.", "BoltzTraP2, band interpolation and Boltzmann transport, 5 runs (26 atoms): from 5 s (6 bands, 28 irreducible k-points) to 15 s (7 bands, 1,117 irreducible k-points) on 4 vCPUs (AMD EPYC), summing to 42 s.", "Together these used 3.7 vCPU-hours."]}}